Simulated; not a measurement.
{"formula": "Ba3LaScS6", "space_group": "R-3c", "property": "phonon spectrum", "method": {"name": "harmonic phonons by finite displacements in r²SCAN+rVV10", "program": "The DFT code for the forces and phonopy 4.13 for the interpolation, with our own scripts for the force constants and sums", "known_error": "In our tests of r²SCAN on insulators without moments, the highest optical frequency at Γ, without any longitudinal shift, was typically 1.3% from the measured one (91 crystals) and the entropy at 298 K 1.2% (62), with nine in ten within about 6 and 4%, but one soft polar mode was 30% too low."}, "notes": ["The force constants are from frozen waves at 4 distinct wavevectors, on a superlattice that is at least 16 Å across.", "The LO–TO splitting is from Born charges and ε∞ found by perturbation theory with r²SCAN.", "The optical frequencies at Γ are without the shift of the longitudinal modes.", "The sums over the modes are given whether or not the crystal survives to each temperature, and leave out anharmonicity and thermal expansion.", "An instability between the calculated wavevectors could be missed, as could a weak one to a uniform strain.", "The Debye temperature is that of a Debye spectrum with the same mean frequency, and can lie far from the usual one, which rests on the sound waves.", "The dispersion's lines are in the reciprocal axes of the conventional cell, and run from Γ up to the wave that doubles the primitive cell. A point with * is interpolated, which is least sure for the lowest branches, and can make a real mode imaginary. At ζ = 0 the longitudinal modes have their shift for that direction.", "Wavevectors q are in the reciprocal axes of the conventional cell.", "The remaining notes are on the crystal's structure and ground state.", "The gap in r²SCAN+rVV10 is typically 20 to 30% too narrow, by our tests."], "values": {"has_imaginary_modes": false, "highest_frequency_cm-1": 336, "optical_frequencies_at_gamma_cm-1": [61, 61, 75, 75, 77, 77, 80, 80, 81, 90, 90, 91, 91, 94, 94, 98, 102, 102, 116, 116, 128, 130, 130, 130, 137, 137, 142, 142, 149, 165, 165, 175, 181, 183, 183, 194, 194, 196, 196, 204, 204, 215, 215, 222, 222, 232, 234, 234, 237, 242, 242, 253, 253, 261, 261, 271, 280, 283, 283, 288, 291, 297, 310], "highest_longitudinal_frequency_at_gamma_cm-1": 336, "frequencies_at_zone_boundary_cm-1": {"q = (1/2, 0, 1/2)": [46, 46, 50, 50, 73, 73, 75, 75, 80, 80, 82, 82, 87, 87, 88, 88, 95, 95, 98, 98, 108, 108, 112, 112, 128, 128, 136, 136, 140, 140, 149, 149, 170, 170, 175, 175, 192, 192, 194, 194, 196, 196, 208, 208, 213, 213, 224, 224, 232, 232, 235, 235, 244, 244, 249, 249, 269, 269, 277, 277, 288, 288, 305, 305, 315, 315], "q = (0, 1/2, 1)": [54, 56, 57, 66, 67, 70, 71, 72, 78, 79, 82, 85, 87, 88, 89, 90, 92, 93, 93, 105, 106, 108, 112, 122, 128, 132, 134, 135, 138, 143, 152, 155, 159, 161, 174, 175, 180, 186, 191, 194, 198, 198, 199, 207, 211, 212, 216, 222, 231, 231, 231, 235, 238, 247, 256, 264, 270, 273, 277, 278, 280, 297, 298, 310, 318, 322], "q = (0, 0, 3/2)": [66, 66, 66, 66, 73, 73, 75, 75, 75, 75, 83, 83, 83, 83, 85, 85, 94, 94, 102, 102, 102, 102, 119, 119, 120, 120, 139, 139, 139, 139, 158, 158, 165, 165, 165, 165, 188, 188, 195, 195, 195, 195, 206, 206, 206, 206, 222, 222, 222, 222, 237, 237, 241, 241, 241, 241, 275, 275, 298, 298, 298, 298, 304, 304, 311, 311]}, "dispersion_cm-1": {"(ζ, 0, 0)": {"ζ = 0": [0, 0, 0, 61, 61, 75, 75, 77, 77, 80, 80, 81, 90, 90, 91, 91, 94, 95, 98, 102, 104, 116, 116, 128, 130, 130, 131, 137, 142, 142, 149, 165, 165, 169, 175, 181, 183, 183, 194, 195, 196, 196, 204, 204, 215, 215, 222, 222, 232, 234, 237, 238, 242, 242, 253, 261, 261, 271, 271, 280, 283, 288, 291, 297, 310, 329], "ζ = 3/4*": [55, 55, 58, 61, 70, 72, 74, 74, 78, 79, 79, 82, 84, 88, 88, 90, 92, 94, 94, 103, 106, 107, 111, 121, 123, 132, 136, 136, 140, 147, 151, 155, 158, 160, 176, 179, 179, 184, 193, 195, 195, 198, 201, 203, 211, 212, 215, 222, 227, 230, 234, 240, 241, 244, 246, 260, 270, 271, 280, 281, 292, 297, 299, 309, 317, 319], "ζ = 3/2": [54, 56, 57, 66, 67, 70, 71, 72, 78, 79, 82, 85, 87, 88, 89, 90, 92, 93, 93, 105, 106, 108, 112, 122, 128, 132, 134, 135, 138, 143, 152, 155, 159, 161, 174, 175, 180, 186, 191, 194, 198, 198, 199, 207, 211, 212, 216, 222, 231, 231, 231, 235, 238, 247, 256, 264, 270, 273, 277, 278, 280, 297, 298, 310, 318, 322]}, "(ζ, ζ, 0)": {"ζ = 0": [0, 0, 0, 61, 61, 75, 75, 77, 77, 80, 80, 81, 90, 90, 91, 91, 94, 95, 98, 102, 104, 116, 116, 128, 130, 130, 131, 137, 142, 142, 149, 165, 165, 169, 175, 181, 183, 183, 194, 195, 196, 196, 204, 204, 215, 215, 222, 222, 232, 234, 237, 238, 242, 242, 253, 261, 261, 271, 271, 280, 283, 288, 291, 297, 310, 329], "ζ = 1/3*": [43, 47, 58, 63, 67, 69, 74, 76, 79, 80, 80, 83, 84, 86, 87, 91, 92, 96, 98, 104, 106, 109, 109, 124, 125, 134, 136, 137, 139, 146, 150, 157, 157, 163, 175, 178, 179, 187, 192, 194, 197, 198, 200, 207, 211, 212, 219, 223, 231, 232, 232, 235, 241, 248, 253, 257, 272, 272, 275, 278, 284, 294, 298, 310, 311, 324], "ζ = 1/2": [54, 56, 57, 66, 67, 70, 71, 72, 78, 79, 82, 85, 87, 88, 89, 90, 92, 93, 93, 105, 106, 108, 112, 122, 128, 132, 134, 135, 138, 143, 152, 155, 159, 161, 174, 175, 180, 186, 191, 194, 198, 198, 199, 207, 211, 212, 216, 222, 231, 231, 231, 235, 238, 247, 256, 264, 270, 273, 277, 278, 280, 297, 298, 310, 318, 322]}, "(0, 0, ζ)": {"ζ = 0": [0, 0, 0, 61, 61, 75, 75, 77, 77, 80, 80, 81, 90, 90, 91, 91, 94, 95, 98, 102, 102, 116, 116, 128, 130, 130, 131, 137, 137, 142, 142, 149, 165, 165, 181, 183, 183, 194, 194, 196, 196, 204, 204, 215, 215, 220, 222, 222, 234, 234, 237, 242, 242, 253, 253, 261, 261, 263, 271, 283, 283, 288, 291, 297, 310, 336], "ζ = 3/4*": [45, 45, 64, 64, 69, 71, 71, 78, 79, 79, 79, 82, 85, 85, 88, 89, 93, 93, 101, 101, 108, 108, 115, 118, 123, 124, 137, 137, 138, 138, 151, 158, 161, 161, 179, 179, 182, 193, 194, 194, 195, 195, 205, 205, 208, 208, 220, 220, 230, 230, 237, 238, 238, 249, 249, 260, 270, 270, 272, 277, 295, 301, 302, 302, 308, 328], "ζ = 3/2": [66, 66, 66, 66, 73, 73, 75, 75, 75, 75, 83, 83, 83, 83, 85, 85, 94, 94, 102, 102, 102, 102, 119, 119, 120, 120, 139, 139, 139, 139, 158, 158, 165, 165, 165, 165, 188, 188, 195, 195, 195, 195, 206, 206, 206, 206, 222, 222, 222, 222, 237, 237, 241, 241, 241, 241, 275, 275, 298, 298, 298, 298, 304, 304, 311, 311]}}, "density_of_states": {"bin_width_cm-1": 20, "percent_of_modes": [0, 1, 4, 11, 13, 7, 8, 5, 6, 9, 7, 9, 5, 5, 5, 5, 1]}, "mean_frequency_cm-1": 168, "mean_frequency_by_element_cm-1": {"Ba": 88, "La": 119, "Sc": 218, "S": 207}, "debye_temperature_of_the_mean_frequency_K": 322, "widest_gap_cm-1": 0, "zero_point_energy_meV_per_atom": 31.2, "vibrational_free_energy_meV_per_atom": {"50 K": 31, "100 K": 27, "200 K": 7, "298 K": -24, "600 K": -160, "1000 K": -400}, "vibrational_entropy_J_per_K_mol_atoms": {"50 K": 3.9, "100 K": 11.9, "200 K": 25.1, "298 K": 34.2, "600 K": 51.0, "1000 K": 63.6}, "isochoric_heat_capacity_J_per_K_mol_atoms": {"50 K": 7.6, "100 K": 15.7, "200 K": 21.7, "298 K": 23.4, "600 K": 24.5, "1000 K": 24.8}, "isochoric_specific_heat_at_298_K_J_per_g_K": 0.326, "mean_on_site_force_constant_N_per_m": {"Ba": 71, "La": 146, "Sc": 140, "S": 88}, "rms_displacement_along_one_axis_at_298_K_Å": {"Ba": 0.096, "La": 0.086, "Sc": 0.085, "S": 0.096}, "rms_displacement_along_one_axis_at_0_K_Å": {"Ba": 0.039, "La": 0.036, "Sc": 0.046, "S": 0.054}, "rms_displacement_by_axis_at_298_K_Å": {"Ba": {"c": 0.097, "perpendicular to c": 0.095}, "La": {"c": 0.073, "perpendicular to c": 0.092}, "Sc": {"c": 0.076, "perpendicular to c": 0.089}, "S": {"c": 0.09, "perpendicular to c": 0.099}}}, "structure": {"cell": {"a": 12.09, "c": 14.207}, "sites": [["Ba", "18e", 0.3749, 0, 0.25], ["La", "6a", 0, 0, 0.25], ["Sc", "6b", 0, 0, 0], ["S", "36f", 0.0241, 0.1827, 0.3899]], "relaxed_in": "r²SCAN+rVV10", "starting_structure": "a guess, made by putting other elements into another crystal's structure, and relaxing or resizing it with learned potentials"}, "ground_state": {"method": "r²SCAN+rVV10", "program": "dft", "energy_above_hull_meV_per_atom": 0, "magnetic_order": "none"}, "notes_on_the_results": {"notes": ["The zone's boundary is listed only where a wave doubles the cell. The softest mode there has 53% of its kinetic energy on Ba, 23% on La and 20% on S, and moves the atoms mostly perpendicular to c. La moves furthest.", "The spectrum has no gap wider than 6 cm⁻¹."]}, "run_times": {"this_property": ["r²SCAN+rVV10 single point, 57 runs: from 11 s (22 atoms, 4×4×4 k-mesh) to 78 s (44 atoms, 32 k-points) on 16 vCPUs (AMD EPYC), summing to 46 min.", "r²SCAN DFPT permittivity and Born charges with their ground state (22 atoms, 32 k-points, further k-points of its own for the field's response): 24 s on 16 vCPUs (AMD EPYC).", "phonopy, phonon spectrum and thermal properties from given force constants (22 atoms): 3 s on 4 vCPUs (AMD EPYC).", "phonopy, phonon density of states from given force constants (22 atoms): 2 s on 4 vCPUs (AMD EPYC).", "phonopy, phonon dispersion from given force constants (22 atoms): 2 s on 4 vCPUs (AMD EPYC).", "Together these used 12 vCPU-hours."]}}